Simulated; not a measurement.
{"formula": "AuZnAl4", "space_group": "P4/mmm", "property": "Bader charges", "method": {"name": "r²SCAN, with Bader's analysis of the density", "program": "our DFT code", "known_error": "In our tests on over 100 crystals, our DFT code's and VASP's mean charges of an element differed by 0.01 e in the median, and by about 0.3 e at most, in perchlorates, where our DFT code's match a calculation with all the electrons."}, "notes": ["A Bader charge is not an oxidation state: in a salt it's usually smaller, and in an alloy it also counts how the atoms share the space.", "Our own script averages the atoms' charges, and gives any maximum of the density on a bond between two like atoms of a non-metal or metalloid to those atoms.", "Electrons between the atoms, as in an electride, count as an atom's unless the density has a maximum there.", "The values leave out spin–orbit coupling."], "values": {"mean_charges_e": {"Au": -3.84, "Zn": -2.51, "Al": 1.59}, "mean_basin_volumes_Å3": {"Au": 38.7, "Zn": 28.5, "Al": 9.7}}, "structure": {"cell": {"a": 4.222, "c": 5.94}, "sites": [["Au", "1a", 0, 0, 0], ["Zn", "1d", 0.5, 0.5, 0.5], ["Al", "4i", 0, 0.5, 0.2529]], "relaxed_in": "r²SCAN", "starting_structure": "a guess, made by putting other elements into another crystal's structure, and relaxing or resizing it with learned potentials"}, "ground_state": {"method": "r²SCAN", "program": "our DFT code", "energy_above_hull_meV_per_atom": 3, "magnetic_order": "none"}, "run_times": {"this_property": ["Our DFT code, r²SCAN single point with Bader charges (6 atoms, 810 k-points): 14 s on 4 vCPUs (AMD EPYC)."]}}